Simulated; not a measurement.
{"material": "P-6m2 GaSe(0001) on Fm-3m CaF₂(111)", "family": "junctions of semiconductors and insulators", "design": {"substrate": "CaF2", "film": "GaSe", "fit": 1}, "method": "One abrupt interface between two stoichiometric slabs in vacuum, at 0 K, with the film strained to the substrate. Indices are on the axes of each space group's standard setting. Each crystal was relaxed beforehand in r²SCAN+rVV10 in VASP. The learned potential PET-MAD ranked its faces and endings, and with D3 chose the arrangement, and but for magnetic metals and some other magnets set the film's thinning and inner displacements and each slab's far face, which DFT holds as they are. r²SCAN+rVV10 in our DFT code (PAW, 480 eV, dipole correction) relaxed up to 6 Å on each side of the interface, and the same atoms of each slab alone, for up to three pairs of endings. The values are those of the pair with the highest work of separation less the cost of its two cuts, which is the potential's less what the bare slabs gain in DFT. Band edges are those of the unstrained bulk crystals in HSE06, plus any spin–orbit shift from r²SCAN in VASP, lined up by the atoms' potentials in each slab's middle, and followed to the interface along any field there.", "check_against_measurements": {"summary": "The valence offsets were compared with published measurements on 103 pairs, whatever face was measured, and the conduction offsets on 40, many of them derived from measured gaps. They were 0.91 and 0.93 eV off (root mean square). Half of the valence offsets were within 0.38 eV, but 19 missed by over 1 eV, and the worst by 3.9 eV. Sorted afterwards, those with a face that is said to be made neutral by a partly filled plane, or with a warning of a field, did no better than predicting no change, and those with a gap of over 6 eV were about 1.2 eV off. The work and the dipole are unchecked. About a fifth of the library was added after this comparison: most of its magnets, ordered alloys and semimetals, every crystal of over 24 atoms, and those with Pr, Nd or a noble gas.", "properties": {"valence offset": {"bar": "missed, with a mean error in a change of 0.92 eV, against a bar of 0.35 and 1.76 for predicting no change", "least_change_taken_as_resolved": "0.95 eV"}, "conduction offset": {"bar": "missed, with a mean error in a change of 0.70 eV, against a bar of 0.35 and 1.42 for predicting no change", "least_change_taken_as_resolved": "0.95 eV"}}}, "known_limit": "Our DFT code often warns that a k-mesh, which is shifted off Γ, lacks the crystal's symmetry. For 107 bulk crystals with that warning, the HSE06 gaps were within 0.1 eV of VASP's. Its effect on the slabs is untested.", "warnings": ["Nothing tests how far the two crystals would react in time, or whether this interface could be grown. Other faces, endings or oxygen contents can give very different values."], "substrate": {"formula": "CaF2", "space_group": "Fm-3m", "lattice_lengths_A": [5.427, 5.427, 5.427], "face": "(111)", "cells_in_the_ending": 1, "outer_planes_before_relaxing": "F, Ca at 0.8 Å, F at 1.6 Å", "on_the_relaxed_bare_face": "each element's outermost atom lies at a depth of 0.0 Å for F and 0.8 Å for Ca", "hse06_gap_eV": 9.49, "r2scan_rvv10_gap_without_spin_orbit_coupling_eV": 7.94, "spin_orbit_coupling_included": false, "bare_ionisation_energy_eV": 9.65, "bare_electron_affinity_eV": 0.16}, "film": {"formula": "GaSe", "space_group": "P-6m2", "lattice_lengths_A": [3.76, 3.76, 16.028], "face": "(0001)", "cells_in_the_ending": 1, "outer_planes_before_relaxing": "Se, Ga at 1.2 Å", "on_the_relaxed_bare_face": "each element's outermost atom lies at a depth of 0.0 Å for Se and 1.1 Å for Ga", "note": "The lattice lengths are the unstrained crystal's, and the bare levels the strained film's.", "hse06_gap_eV": 1.78, "r2scan_rvv10_gap_without_spin_orbit_coupling_eV": 1.39, "spin_orbit_coupling_included": true, "bare_ionisation_energy_eV": 5.46, "bare_electron_affinity_eV": 3.68}, "fit": "1 cell of GaSe(0001) on 1 of CaF₂(111), with [11-20] along [10-1], in 12.8 Å² and 34 atoms; the film is strained by +2.1% and +2.1% in the plane and −1.2% along its normal", "values": {"valence_offset_eV": 3.92, "conduction_offset_eV": -3.79, "work_of_separation_J_per_m2": 0.32, "shortest_distance_across_A": 3.34, "interface_dipole_eV": -0.27, "alignment": "straddling (type I), with the lower conduction edge in GaSe and the higher valence edge in GaSe"}, "standard_errors": {"valence_offset_eV": 0.01, "conduction_offset_eV": 0.01}, "definitions": {"valence_offset_eV": "The film's valence edge less the substrate's.", "conduction_offset_eV": "The film's conduction edge less the substrate's.", "work_of_separation_J_per_m2": "The energy to part the interface into two relaxed slabs, with the film still strained.", "shortest_distance_across_A": "The shortest distance between an atom of the substrate and one of the film.", "interface_dipole_eV": "How far joining raises the film's levels against the substrate's, from where a common vacuum level puts them.", "standard_errors": "Rough allowances for tied endings, a field in a slab, charge in r²SCAN's bands or a semimetal's gap on the k-mesh. They aren't statistical, and leave out the method's own error."}, "search": ["the learned potential PET-MAD, with D3's dispersion, relaxed 32 placings of 2 pairs of endings, and has a work of separation of 0.38 J/m² for this one", "CaF₂ ends, before relaxing and in one cell of its face, in F, Ca at 0.8 Å, F at 1.6 Å", "GaSe ends, before relaxing and in one cell of its face, in Se, Ga at 1.2 Å"], "other_endings": ["in the same DFT with GaSe ending in another arrangement of the same planes, which ranks 0.00 J/m² behind: valence offset +3.90 eV, conduction offset −3.81 eV, dipole −0.27 eV and work of separation 0.32 J/m², with a bare ionisation energy of 5.48 eV for GaSe and Se–Ca nearest across (its joined cell's furthest atom, of Se, moved 0.03 Å)", "another pair of endings ties with the first, in this ranking or in the potential's alone, so its values could have come first"], "bonding": "shortest distance across 3.34 Å (Se–Ca, the film's atom first); contacts within 1.17 times their covalent radii and 0.7 Å of both atoms' shortest: Se–Ca 7.8 per nm² at 3.34 Å", "structure": {"cell_A": [[3.837, 0.0, 0.0], [-1.919, 3.323, 0.0], [0.0, 0.0, 61.44]], "symbols": "F Ca F F Ca F F Ca F F Ca F F Ca F F Ca F Se Ga Ga Se Se Ga Ga Se Se Ga Ga Se Se Ga Ga Se", "substrate_atoms": 18, "positions_from_the_learned_potential_A": [[0.0, 0.0, 6.61], [1.92, 1.11, 7.42], [0.0, 2.22, 8.21], [1.92, 1.11, 9.75], [-0.0, 2.21, 10.53], [1.92, 3.32, 11.32], [0.0, 2.22, 12.89], [0.0, 0.0, 13.68], [1.92, 1.11, 14.46], [0.0, 0.0, 16.03], [1.92, 1.11, 16.81], [0.0, 2.22, 17.59], [1.92, 1.11, 19.17], [0.0, 2.22, 19.94], [0.0, 0.01, 20.74], [0.0, 2.22, 22.3], [0.0, 0.01, 23.06], [1.92, 1.11, 23.91], [0.03, 2.23, 54.83], [1.95, 1.12, 53.7], [1.95, 1.12, 51.26], [0.03, 2.23, 50.13], [0.02, 0.02, 46.9], [0.02, 2.24, 45.78], [0.02, 2.23, 43.34], [0.02, 0.02, 42.21], [0.03, 2.24, 38.98], [1.95, 1.13, 37.85], [1.95, 1.12, 35.42], [0.03, 2.23, 34.29], [0.02, 0.02, 31.06], [0.02, 2.24, 29.93], [0.01, 2.24, 27.49], [0.01, 0.02, 26.39]], "relaxed_positions_A": [[0.0, 0.0, 6.61], [1.92, 1.11, 7.42], [0.0, 2.22, 8.21], [1.92, 1.11, 9.75], [-0.0, 2.21, 10.53], [1.92, 3.32, 11.32], [0.0, 2.22, 12.89], [0.0, 0.0, 13.68], [1.92, 1.11, 14.46], [0.0, 0.0, 16.03], [1.92, 1.11, 16.81], [0.0, 2.22, 17.59], [1.92, 1.11, 19.15], [0.0, 2.22, 19.94], [0.0, 0.0, 20.72], [0.0, 2.22, 22.27], [0.0, 0.0, 23.05], [1.92, 1.11, 23.84], [0.02, 2.23, 54.82], [1.94, 1.12, 53.69], [1.94, 1.12, 51.25], [0.02, 2.22, 50.12], [0.01, 0.02, 46.89], [0.01, 2.23, 45.76], [0.01, 2.23, 43.33], [0.01, 0.01, 42.2], [0.02, 2.23, 38.97], [1.94, 1.12, 37.84], [1.94, 1.12, 35.41], [0.02, 2.22, 34.28], [0.01, 0.02, 31.05], [0.01, 2.23, 29.93], [0.01, 2.23, 27.49], [0.01, 0.02, 26.39]], "largest_force_eV_per_A": 0.046}, "run_times": ["structure search with the learned potential PET-MAD and D3 (34 atoms): 90 s on 16 vCPUs (AMD EPYC).", "r²SCAN+rVV10 potentials and edges of a bulk crystal in our DFT code, 2 runs (3 to 8 atoms): 5 to 9 s each on 16 vCPUs (AMD EPYC, Intel Xeon).", "HSE06 band edges of a bulk crystal in our DFT code, 2 runs (3 to 8 atoms): 5 to 9 s each on 16 vCPUs (AMD EPYC, Intel Xeon).", "r²SCAN+rVV10 relaxation of a slab in our DFT code, 5 runs (16 to 34 atoms): 19 to 152 s each on 16 vCPUs (AMD EPYC).", "r²SCAN+rVV10 single point of a slab in our DFT code, 5 runs (16 to 34 atoms): 15 to 68 s each on 16 vCPUs (AMD EPYC)."]}